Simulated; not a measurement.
{"material": "amorphous As₄₃Se₅₇", "family": "chalcogenide glasses", "design": {"Ge": 0, "As": 43, "Sb": 0, "Si": 0, "Ga": 0, "chalcogens": {"Se": 100}}, "nominal_atomic_percent": {"As": 43, "Se": 57.0}, "method": "One small cell of this glass, which a learned potential quenched from the melt. r²SCAN-D3 in the DFT code relaxed the atoms without spin, in a cell whose volume the potential had set, and HSE06 was run on the result. A gap lies between a cell's highest filled and lowest empty levels at Γ. The gap without tail states leaves about four orbitals per hundred atoms out of each band. The formation energy is from the elements' crystals, with no correction. The quench is many orders of magnitude faster than any real melt's, and the glass has no hydrogen or pores, so a deposited film may be denser or lighter. This composition may crystallise or unmix when it is really melted. In tests r²SCAN-D3 lowered the potential's resting cells by 20 to 75 meV/atom, so the potential's structures are approximate.", "check_against_measurements": "None of these values has been checked against measurements.", "atoms_in_the_cell": {"As": 34, "Se": 45}, "shows_crystalline_order": false, "formation_energy_ev_per_atom": -0.027, "r2scan_gap_ev": 1.189, "r2scan_gap_without_tail_states_ev": 1.752, "hse06_gap_ev": 1.689, "hse06_gap_without_tail_states_ev": 2.261, "relaxation": {"converged": true, "steps": 17, "energy_change_ev": -1.943, "largest_force_left_ev_per_angstrom": 0.05}, "structure_from_the_learned_potential": {"cubic_cell_side_angstrom": 13.366, "positions_angstrom": {"As": [[8.455, 8.826, 11.051], [2.302, 1.249, 0.251], [10.764, 1.654, 8.051], [10.326, 0.993, 0.563], [10.27, 9.361, 4.766], [4.117, 2.02, 5.266], [3.27, 3.279, 12.399], [6.8, 13.244, 5.125], [2.458, 10.972, 7.38], [7.258, 9.086, 2.321], [12.626, 1.717, 11.462], [0.426, 7.258, 4.47], [9.185, 13.072, 6.008], [6.017, 5.618, 6.869], [1.254, 0.265, 4.295], [11.89, 11.595, 2.382], [5.94, 1.492, 12.844], [7.114, 11.544, 12.314], [2.219, 10.501, 0.126], [4.431, 5.727, 9.745], [12.435, 4.367, 6.376], [8.66, 5.861, 13.355], [11.048, 6.494, 8.753], [8.239, 5.3, 3.718], [11.354, 5.087, 10.826], [5.665, 12.641, 7.29], [6.041, 7.793, 4.1], [1.913, 8.784, 2.015], [8.02, 5.291, 9.853], [12.065, 9.781, 7.801], [4.496, 9.469, 0.091], [0.731, 3.532, 10.423], [3.166, 9.362, 10.224], [1.367, 3.734, 5.423]], "Se": [[12.105, 10.947, 4.683], [1.281, 9.162, 11.751], [9.476, 6.651, 2.125], [6.048, 4.284, 10.797], [7.874, 4.293, 7.681], [9.502, 3.564, 10.724], [12.111, 2.599, 0.269], [10.712, 0.279, 2.817], [3.611, 0.236, 3.708], [0.76, 12.512, 2.236], [13.266, 6.063, 7.866], [10.085, 1.933, 5.755], [4.644, 10.642, 6.401], [9.763, 9.837, 7.087], [8.647, 2.567, 1.359], [2.208, 5.619, 4.199], [5.906, 7.302, 8.615], [1.331, 4.692, 12.44], [4.178, 13.216, 13.028], [2.848, 2.389, 10.216], [7.508, 0.353, 11.362], [5.374, 10.603, 2.053], [12.596, 0.076, 7.582], [8.881, 0.175, 8.354], [0.884, 0.078, 12.049], [11.622, 5.71, 4.634], [3.074, 11.689, 9.614], [7.079, 7.598, 12.639], [2.284, 9.179, 4.348], [2.065, 8.708, 8.168], [5.992, 5.681, 2.947], [9.338, 10.583, 12.464], [0.555, 2.479, 3.555], [6.941, 0.991, 1.622], [13.224, 7.561, 2.129], [4.053, 4.459, 7.732], [3.783, 0.777, 7.31], [8.059, 7.172, 5.294], [8.469, 10.626, 3.719], [10.67, 6.792, 12.401], [12.253, 11.78, 9.188], [11.683, 8.528, 9.836], [3.693, 7.44, 1.126], [6.687, 10.299, 10.279], [6.545, 2.229, 5.292]]}}, "structure_relaxed_by_dft": {"cubic_cell_side_angstrom": 13.366, "positions_angstrom": {"As": [[8.832, 9.056, 11.223], [2.085, 1.376, 13.148], [10.435, 1.899, 7.982], [10.132, 1.024, 0.629], [10.169, 9.321, 4.784], [4.155, 1.856, 5.813], [3.008, 2.527, 11.101], [6.941, 13.257, 4.92], [2.991, 11.24, 7.654], [7.495, 9.191, 2.104], [12.165, 1.287, 11.468], [0.277, 7.114, 4.468], [9.293, 13.195, 5.822], [5.829, 5.233, 6.874], [1.186, 0.337, 4.643], [12.028, 11.782, 2.395], [5.658, 1.431, 12.866], [7.021, 11.626, 12.061], [2.227, 10.261, 0.364], [4.289, 5.87, 9.796], [12.12, 4.488, 6.447], [9.001, 6.162, 0.226], [10.877, 6.885, 8.816], [8.636, 5.568, 3.78], [11.379, 5.455, 10.838], [6.275, 12.297, 7.151], [6.021, 7.639, 3.513], [2.235, 8.407, 2.071], [7.812, 5.619, 9.882], [11.996, 10.081, 7.751], [4.639, 9.54, 0.118], [13.307, 2.902, 9.882], [3.255, 9.183, 10.272], [1.06, 3.623, 6.023]], "Se": [[12.115, 10.864, 4.6], [1.365, 9.061, 11.855], [9.731, 7.227, 2.292], [5.977, 4.717, 11.151], [7.783, 4.242, 7.915], [9.413, 4.119, 10.977], [11.815, 2.669, 0.026], [10.764, 0.416, 2.873], [3.582, 0.182, 4.205], [0.909, 12.656, 2.496], [12.975, 6.304, 7.759], [10.011, 2.148, 5.644], [4.93, 10.413, 6.468], [9.67, 9.866, 7.101], [8.397, 2.519, 1.367], [2.05, 5.683, 5.324], [5.686, 7.196, 8.301], [1.35, 4.299, 11.274], [3.922, 13.155, 13.308], [1.784, 1.465, 9.33], [7.019, 0.48, 11.123], [5.483, 10.701, 2.018], [12.485, 0.416, 7.71], [8.842, 0.143, 8.203], [0.543, 13.172, 12.177], [11.757, 5.476, 4.326], [3.663, 11.563, 9.961], [7.36, 7.696, 12.637], [2.596, 9.022, 4.201], [2.021, 9.027, 8.218], [6.55, 5.466, 2.571], [9.363, 11.078, 12.45], [0.633, 2.574, 3.915], [6.796, 0.811, 1.538], [0.427, 6.875, 2.05], [3.951, 4.219, 8.103], [4.656, 0.561, 7.829], [7.762, 7.227, 5.277], [8.401, 10.658, 3.836], [11.052, 7.021, 12.676], [12.081, 12.021, 9.19], [11.905, 8.812, 9.819], [4.168, 7.318, 1.055], [6.983, 10.193, 10.119], [6.43, 2.226, 5.242]]}}, "run_times": ["a learned potential's quench at 0.5 K/ps in LAMMPS, 4 melts to a run, 4 runs (400 atoms): 5,788 to 6,072 s each on 4 vCPUs (AMD EPYC).", "a learned potential's quench of 6 small cells in LAMMPS (79 atoms): 266 s on 4 vCPUs (AMD EPYC).", "r²SCAN-D3 relaxation, 6 runs (79 atoms): 131 to 376 s each on 16 vCPUs (AMD EPYC, Intel Xeon).", "r²SCAN-D3 single point, 6 runs (79 atoms): 8 to 22 s each on 16 vCPUs (AMD EPYC, Intel Xeon).", "HSE06 single point, 6 runs (79 atoms): 29 to 71 s each on 16 vCPUs (AMD EPYC, Intel Xeon)."]}